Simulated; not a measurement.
{"formula": "Zr2Pt2In", "space_group": "P4_2/mnm", "property": "orbital make-up of the electronic states", "method": {"name": "r²SCAN, with Löwdin's projections of the states", "program": "our DFT code", "known_error": "In our tests on 61 crystals, our DFT code and VASP agreed within 0.05 eV on a centre and 1 point on a share nine times in ten, but another choice of orbitals often changes a share by 10 to 60% of itself, and typically moves a centre by 0.1 eV, or by 0.3 for an early metal's d and 0.7 for a metal's p."}, "notes": ["Our DFT code projects the states on free atoms' orbitals, made orthogonal by Löwdin's method, and our own script averages over energy, so counts and shares are approximate.", "A shell's centre is the mean energy of the middle 80% of its filled states, over all its element's atoms, and its marks are the means around their 10% and 90% points. Its count includes its share of the bonds, so a formally empty shell has one too.", "Energies are from the Fermi level, and states are counted down to −12 eV, or −17 for Zr 4d, In 5s and In 5p. A shell may have gaps between its marks, so its centre is a mean and needn't be a level. Weight in a distant band can pull a mark far out, and the centre too.", "Densities of states are of both spins, and are converged to about 5%, except beside narrow peaks and in dips. Those at the Fermi level are averaged over about 0.1 eV, so beside a steep edge they take in its tail.", "The rest of the states lies in shells that aren't named, such as most elements' outer s, or in no orbital, as between the atoms. Most metals' empty p shells aren't projected on, so their neighbours' counts and shares take in part of that weight.", "These states are calculated without spin–orbit coupling, which would split In 5p and Pt 5d."], "structure": {"cell": {"a": 7.524, "c": 6.861}, "sites": [["Zr", "4f", 0.1521, 0.1521, 0], ["Zr", "4g", 0.3152, 0.6848, 0], ["Pt", "8j", 0.3691, 0.3691, 0.2176], ["In", "4d", 0, 0.5, 0.25]], "relaxed_in": "r²SCAN", "starting_structure": "a guess, made by putting other elements into a known structure and scaling its cell"}, "values": {"filled_shells": {"Zr 4d": {"electrons_per_atom": 3.0, "centre_eV": -2.67, "lower_mark_eV": -5.7, "upper_mark_eV": -0.3}, "Pt 5d": {"electrons_per_atom": 8.9, "centre_eV": -3.89, "lower_mark_eV": -5.3, "upper_mark_eV": -2.3}, "In 5s": {"electrons_per_atom": 1.2, "centre_eV": -6.03, "lower_mark_eV": -8.0, "upper_mark_eV": -1.9}, "In 5p": {"electrons_per_atom": 2.4, "centre_eV": -2.89, "lower_mark_eV": -6.1, "upper_mark_eV": -0.5}}, "states_at_the_fermi_level_per_eV_per_atom": 0.53, "mean_states_per_eV_per_atom_in_ranges_from_the_fermi_level": {"−1.5 to 0 eV": 0.61, "−0.3 to 0 eV": 0.7, "0 to 0.3 eV": 0.45, "0 to 1.5 eV": 0.52}, "shares_at_the_fermi_level_percent": {"Zr 4d": 56, "In 5p": 14, "Pt 5d": 12, "In 5s": 1, "the rest": 17}, "states_at_the_fermi_level_per_eV_per_atom_of_its_element": {"Zr 4d": 0.74, "Pt 5d": 0.16, "In 5s": 0.03, "In 5p": 0.37}}, "ground_state": {"method": "r²SCAN", "program": "our DFT code", "energy_above_hull_meV_per_atom": 0, "magnetic_order": "none"}, "notes_on_the_results": {"notes": ["Within 1.5 eV of the Fermi level the density of states, per eV and atom and averaged over about 0.1 eV, is highest (0.82) at +1.10 eV. Within 1.5 eV of the Fermi level it is lowest (0.32) at the lower end of that range."]}, "run_times": {"this_property": ["Our DFT code, r²SCAN single point with density of states (20 atoms, 5×5×5 k-mesh, 810-point k-mesh for the density of states): 50 s on 16 vCPUs (AMD EPYC)."]}}